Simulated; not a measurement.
{"series": "Pairs of P on a site of Si with a defect on a site of Hf in zircon-type HfSiO4, at the charge +1", "what_changes": "the partner", "about": "These values are gathered from the members' own records, and the series may have further members that aren't given here. A pair of members is compared in the methods that have both. The methods disagree on it if two put it in opposite orders, each by more than any stated margin, and it's otherwise too close to tell if one is within that margin. Signs are counted likewise. A percentage is null where the mean size is within the margin. Agreement between methods doesn't show that they're right.", "quantities": [{"quantity": "the relaxation volume with the Fermi level tied to the conduction band's edge, in Å³", "methods_and_checks": ["Plane-wave PAW DFT, from supercells' stresses, with each method on its own lattice. Against measurements, and as a share of their mean size, HSE06 missed the volumes of 12 dopants in Si, Ge, GaAs and diamond by 20% on average, the pressure shifts of 16 levels in Si, Ge, GaAs and InP by 19%, and the traceless dipoles of 6 defects in Si and diamond by 26%, with every clear sign right. Most of those levels' shifts are largely the band's own. No other host was checked, and so no oxide or nitride."], "members": [{"member": "La on a site of Hf", "HSE06": 18.8, "r²SCAN": 19.2, "HSEsol": 17.6}, {"member": "Si on a site of Hf", "HSE06": -7.3, "DD-r²SCAN": -8.2, "r²SCAN": -8.4}, {"member": "Ti on a site of Hf", "HSE06": -4.8, "DD-r²SCAN": -4.8, "r²SCAN": -4.2}, {"member": "Y on a site of Hf", "HSE06": 11.9, "DD-r²SCAN": 12.0, "HSEsol": 10.5}], "agreement": {"margin": 0.7, "all methods": {"on_each_member's_sign": {"agree": 4, "disagree": 0}, "on_each_pair's_order": {"agree": 6, "disagree": 0}}, "r²SCAN against HSE06": {"on_each_member's_sign": {"agree": 3, "disagree": 0}, "on_each_pair's_order": {"agree": 3, "disagree": 0}, "mean_difference": -0.0333, "mean_absolute_difference_as_percent_of_the_mean_size": 6.8, "mean_absolute_difference_in_changes_between_members_as_percent_of_their_mean_size": 6.5}, "DD-r²SCAN against HSE06": {"on_each_member's_sign": {"agree": 3, "disagree": 0}, "on_each_pair's_order": {"agree": 3, "disagree": 0}, "mean_difference": -0.267, "mean_absolute_difference_as_percent_of_the_mean_size": 4.2, "mean_absolute_difference_in_changes_between_members_as_percent_of_their_mean_size": 5.2}, "HSEsol against HSE06": {"on_each_member's_sign": {"agree": 2, "disagree": 0}, "on_each_pair's_order": {"agree": 1, "disagree": 0}, "mean_difference": -1.3, "mean_absolute_difference_as_percent_of_the_mean_size": 8.5, "mean_absolute_difference_in_changes_between_members_as_percent_of_their_mean_size": 2.9}}}]}